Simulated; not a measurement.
{"series": "Ordered monolayers: R = 1H,1H,2H,2H-perfluorodecyl; bare MgO(100); 2.84 molecules per nm²", "what_changes": "the head", "about": "These values are gathered from the members' own records, and the series may have further members that aren't given here. A pair of members is compared in the methods that have both. The methods disagree on it if two put it in opposite orders, each by more than any stated margin, and it's otherwise too close to tell if one is within that margin. Signs are counted likewise. A percentage is null where the mean size is within the margin. Agreement between methods doesn't show that they're right.", "quantities": [{"quantity": "the energy of the equation, per molecule, in eV", "methods_and_checks": ["Plane-wave PAW DFT in VASP 6.6.1, at 0 K with no vibrations. rev-vdW-DF2 relaxed the structures, and r²SCAN+rVV10, optB88-vdW and BEEF-vdW are single points on those. These calculations missed our marks against measured monolayers, as their changes of work function are off by 69 to 87%, mostly too negative, and their energies are unchecked. A second, harder search of 55 random layers found a packing over 0.1 eV lower for 3 of them, by up to 0.3 eV (16%). It moved their changes of work function, which depend strongly on the packing, by about 0.14 eV (12%) on average, and by up to 1.6 eV."], "members": [{"member": "R–COOH → RCOO* + H*", "rev-vdW-DF2": -1.98, "r²SCAN+rVV10": -2.33, "optB88-vdW": -2.58, "BEEF-vdW": -2.05}, {"member": "R–NH₂ → RNH₂*", "rev-vdW-DF2": -1.41, "r²SCAN+rVV10": -1.64, "optB88-vdW": -1.95, "BEEF-vdW": -1.38}, {"member": "R–OH → RO* + H*", "note": "Protons moved as it relaxed. In each cell the molecules have given none to the face, where by the equation they give 1. The values are of the relaxed structure.", "rev-vdW-DF2": -1.34, "r²SCAN+rVV10": -1.54, "optB88-vdW": -1.84, "BEEF-vdW": -1.31}, {"member": "R–PO(OH)₂ → RPO₃H* + H*", "rev-vdW-DF2": -2.58, "r²SCAN+rVV10": -2.96, "optB88-vdW": -3.2, "BEEF-vdW": -2.63}, {"member": "R–SH → RS* + H*", "note": "Protons moved as it relaxed. In each cell the molecules have given none to the face, where by the equation they give 1. The values are of the relaxed structure.", "rev-vdW-DF2": -1.16, "r²SCAN+rVV10": -1.33, "optB88-vdW": -1.72, "BEEF-vdW": -1.16}, {"member": "R–SO₃H → RSO₃* + H*", "rev-vdW-DF2": -2.71, "r²SCAN+rVV10": -3.08, "optB88-vdW": -3.26, "BEEF-vdW": -2.74}], "agreement": {"margin": 0.1, "all methods": {"on_each_member's_sign": {"agree": 6, "disagree": 0}, "on_each_pair's_order": {"agree": 13, "disagree": 0, "too_close_to_tell": 2}}, "r²SCAN+rVV10 against rev-vdW-DF2": {"on_each_member's_sign": {"agree": 6, "disagree": 0}, "on_each_pair's_order": {"agree": 14, "disagree": 0, "too_close_to_tell": 1}, "mean_difference": -0.283, "mean_absolute_difference_as_percent_of_the_mean_size": 15.2, "mean_absolute_difference_in_changes_between_members_as_percent_of_their_mean_size": 14.0}, "optB88-vdW against rev-vdW-DF2": {"on_each_member's_sign": {"agree": 6, "disagree": 0}, "on_each_pair's_order": {"agree": 13, "disagree": 0, "too_close_to_tell": 2}, "mean_difference": -0.562, "mean_absolute_difference_as_percent_of_the_mean_size": 30.1, "mean_absolute_difference_in_changes_between_members_as_percent_of_their_mean_size": 6.6}, "BEEF-vdW against rev-vdW-DF2": {"on_each_member's_sign": {"agree": 6, "disagree": 0}, "on_each_pair's_order": {"agree": 14, "disagree": 0, "too_close_to_tell": 1}, "mean_difference": -0.015, "mean_absolute_difference_as_percent_of_the_mean_size": 1.9, "mean_absolute_difference_in_changes_between_members_as_percent_of_their_mean_size": 6.4}}}, {"quantity": "the change of work function, in eV", "methods_and_checks": ["Plane-wave PAW DFT in VASP 6.6.1, at 0 K with no vibrations. rev-vdW-DF2 relaxed the structures, and r²SCAN+rVV10, optB88-vdW and BEEF-vdW are single points on those. These calculations missed our marks against measured monolayers, as their changes of work function are off by 69 to 87%, mostly too negative, and their energies are unchecked. A second, harder search of 55 random layers found a packing over 0.1 eV lower for 3 of them, by up to 0.3 eV (16%). It moved their changes of work function, which depend strongly on the packing, by about 0.14 eV (12%) on average, and by up to 1.6 eV."], "members": [{"member": "R–COOH → RCOO* + H*", "rev-vdW-DF2": 2.09, "r²SCAN+rVV10": 2.18, "optB88-vdW": 2.11, "BEEF-vdW": 2.19}, {"member": "R–NH₂ → RNH₂*", "rev-vdW-DF2": -0.52, "r²SCAN+rVV10": -0.51, "optB88-vdW": -0.53, "BEEF-vdW": -0.5}, {"member": "R–OH → RO* + H*", "note": "Protons moved as it relaxed. In each cell the molecules have given none to the face, where by the equation they give 1. The values are of the relaxed structure.", "rev-vdW-DF2": 0.1, "r²SCAN+rVV10": 0.12, "optB88-vdW": 0.09, "BEEF-vdW": 0.11}, {"member": "R–PO(OH)₂ → RPO₃H* + H*", "rev-vdW-DF2": 1.11, "r²SCAN+rVV10": 1.2, "optB88-vdW": 1.12, "BEEF-vdW": 1.23}, {"member": "R–SH → RS* + H*", "note": "Protons moved as it relaxed. In each cell the molecules have given none to the face, where by the equation they give 1. The values are of the relaxed structure.", "rev-vdW-DF2": -0.18, "r²SCAN+rVV10": -0.21, "optB88-vdW": -0.18, "BEEF-vdW": -0.16}, {"member": "R–SO₃H → RSO₃* + H*", "rev-vdW-DF2": 1.83, "r²SCAN+rVV10": 1.92, "optB88-vdW": 1.84, "BEEF-vdW": 1.94}], "agreement": {"margin": 0.3, "all methods": {"on_each_member's_sign": {"agree": 4, "disagree": 0, "too_close_to_tell": 2}, "on_each_pair's_order": {"agree": 12, "disagree": 0, "too_close_to_tell": 3}}, "r²SCAN+rVV10 against rev-vdW-DF2": {"on_each_member's_sign": {"agree": 4, "disagree": 0, "too_close_to_tell": 2}, "on_each_pair's_order": {"agree": 12, "disagree": 0, "too_close_to_tell": 3}, "mean_difference": 0.045, "mean_absolute_difference_as_percent_of_the_mean_size": 5.7, "mean_absolute_difference_in_changes_between_members_as_percent_of_their_mean_size": 4.5}, "optB88-vdW against rev-vdW-DF2": {"on_each_member's_sign": {"agree": 4, "disagree": 0, "too_close_to_tell": 2}, "on_each_pair's_order": {"agree": 13, "disagree": 0, "too_close_to_tell": 2}, "mean_difference": 0.00333, "mean_absolute_difference_as_percent_of_the_mean_size": 1.0, "mean_absolute_difference_in_changes_between_members_as_percent_of_their_mean_size": 1.1}, "BEEF-vdW against rev-vdW-DF2": {"on_each_member's_sign": {"agree": 4, "disagree": 0, "too_close_to_tell": 2}, "on_each_pair's_order": {"agree": 13, "disagree": 0, "too_close_to_tell": 2}, "mean_difference": 0.0633, "mean_absolute_difference_as_percent_of_the_mean_size": 6.5, "mean_absolute_difference_in_changes_between_members_as_percent_of_their_mean_size": 4.5}}}]}